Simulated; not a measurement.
{"property": "nucleation of a metal on a surface: a small cluster, flat against heaped", "metal": "Rh", "atoms": 3, "substrate": "bare monoclinic ZrO₂(-111)", "series": ["Rh clusters on bare monoclinic ZrO₂(-111), by the number of atoms", "Clusters of 3 atoms on bare monoclinic ZrO₂(-111), by the metal", "Clusters of 3 Rh atoms, by the substrate"], "slab": "The slab was cut from the bulk crystal, with 3 trilayers, of which the lowest is held. Its back is bare and relaxed. Its cell has 108 atoms.", "method": "Plane-wave PAW DFT, with a dipole correction, a 2×2 k-mesh and 0.03 eV of Gaussian smearing, from which the energies are extrapolated to none. r²SCAN+rVV10 (cutoff 570 eV) chose the structures. PBEsol (510 eV) and rev-vdW-DF2 (510 eV) relaxed those again wherever they give a value, with no wider search. All are on r²SCAN+rVV10's lattice. In the DFT code each final energy had a search for lower electronic states with collinear spins, which doesn't try every magnetic order. There is no spin–orbit, zero-point or thermal term, and no vibrations were calculated. The free atom is in each method's lowest state, which needn't be the real atom's.", "search": "The learned potentials PET-MAD-S v1.6.0 and PET-OMat-S v1.0.0 (with D3) and a third one relaxed 370 random, grown and altered starts, and any that split or came within 4.3 Å of its periodic image was dropped. r²SCAN+rVV10 at 450 eV on a 1×1 k-mesh shifted off Γ began to relax 18 of their low structures, and went on with 5, of which 3 had the full settings. A potential also chose some of the relaxations' steps, but every structure here ends on DFT's own forces (at most 0.06 eV/Å, or 0.08 in the other relaxed methods).", "definitions": "A cluster is heaped if an atom sits on top of others, or stands over 1.2 Å above one and clearly further from the slab, so an upright one counts. Any other is called flat, and can be tilted, puckered or even three-dimensional. Either may be a saddle. One under which a bond of the slab has parted counts apart, as reacted. Reactions, alloying and defects weren't searched for. But for their difference, the energies are of the lower of flat and heaped, and a positive binding is a gain.", "known_errors": "This method missed our own marks against measurements. In r²SCAN+rVV10, dimers' binding on metals had a median error of 47% (0.09 eV; always guessing the measured median gives 34%), too strong in 6 of 14, with the right sign in 10 of 11 changes over 0.1 eV. Lone atoms' binding, nearly all on metals, had a median error of 26% (0.53 eV; always guessing the measured median gives 15%), too strong in 21 of 26, with the right sign in 48 of 62 changes over 0.1 eV. Whether the flat cluster of six is the lower gave the observed wetting in 50 of 59 pairs, and wrongly said 'wets' in 9 and 'does not wet' in 0, while guessing that metals alone are wetted gets 50. No nitride, silica or passivated face was among these. A search of twice the effort from another seed, on 25 random pairs of this sort, ended over 0.1 eV lower for 8 of 129 structures and as much higher for 1 (by at most 1.2 eV, or 11% of that one's binding against free atoms). It found 6 forms that the first hadn't, and missed 3. With a denser mesh (and a metal one layer thicker) or a wider sheet, the binding per atom of 12 clusters of four against free atoms moved by at most 0.09 eV (2%). Heaped less flat moved by at most 0.11 eV (10% of its mean size), but for one case whose new search missed the lowest heap, by 2.0 eV.", "doubts": ["Some of these results are doubtful; see the notes after them."], "energies_eV": {"heaped less flat, for the whole cluster (positive if flat is lower)": {"r²SCAN+rVV10": 0.29, "PBEsol": 0.07, "rev-vdW-DF2": 0.1}, "binding per atom, against lone adatoms": {"r²SCAN+rVV10": 0.79, "PBEsol": 0.86, "rev-vdW-DF2": 0.79}, "binding of the last atom, against a lone adatom": {"r²SCAN+rVV10": 1.05, "PBEsol": 0.92, "rev-vdW-DF2": 0.91}, "energy per atom over the bulk metal": {"r²SCAN+rVV10": 2.29, "PBEsol": 2.52, "rev-vdW-DF2": 2.38}, "binding per atom, against free atoms": {"r²SCAN+rVV10": 3.5, "PBEsol": 4.15, "rev-vdW-DF2": 3.73}}, "agreement_on_the_sign": {"heaped less flat, for the whole cluster (positive if flat is lower)": "all 3 methods agree", "binding per atom, against lone adatoms": "all 3 methods agree"}, "structures_in_r²SCAN+rVV10": {"surface_cell_ang": [[11.97, 0.0], [-4.98, 11.11]], "flat": {"shape": "planar", "raised_atoms": 0, "distances_between_neighbours_ang": [2.55, 2.56, 2.59], "each_atom's_nearest_in_the_slab_ang": ["O 2.19, O 2.21", "O 2.15", "O 2.02"], "heights_over_the_clean_slab's_highest_atom_but_H_ang": [0.59, 1.09, 0.69], "largest_move_of_a_slab_atom_but_H_ang": 0.45, "bader_charge_e": 0.07, "atoms'_Hirshfeld_moments_muB": [1.0, 1.3, 0.4], "moment_of_the_cell_muB": 3.0, "highest_filled_and_lowest_empty_level_on_the_mesh_from_the_vacuum_eV": [-4.82, -3.95], "binding_within_the_cluster_lifted_off_and_frozen_eV": 5.33, "binding_of_that_frozen_cluster_to_the_slab_eV": 5.16, "distance_to_its_periodic_image_ang": 9.7, "atoms_from_its_middle_ang": ["Rh -0.55 1.37 -0.20", "Rh 1.44 -0.21 0.30", "Rh -0.89 -1.16 -0.10"], "nearest_slab_atoms_ang": ["O -1.51 -1.19 -2.02", "O 2.55 -1.09 -1.32", "O -0.76 1.26 -2.38", "O -0.56 3.51 -0.76", "O -1.17 -3.52 -0.75", "Zr 0.53 -0.57 -2.20", "Zr 0.64 2.86 -2.29", "Zr -2.73 0.62 -1.94", "Zr -2.84 -2.87 -1.72", "Zr 3.60 0.93 -1.65", "O -3.89 -0.99 -1.24", "O -3.28 2.72 -1.32"]}, "heaped": {"shape": "planar", "raised_atoms": 1, "distances_between_neighbours_ang": [2.4, 2.44, 2.61], "each_atom's_nearest_in_the_slab_ang": ["Zr 4.11", "O 2.07, O 2.23", "O 2.09, O 2.22"], "heights_over_the_clean_slab's_highest_atom_but_H_ang": [2.57, 0.64, 0.52], "largest_move_of_a_slab_atom_but_H_ang": 0.43, "bader_charge_e": 0.06, "atoms'_Hirshfeld_moments_muB": [1.7, 0.7, 0.5], "moment_of_the_cell_muB": 3.0, "highest_filled_and_lowest_empty_level_on_the_mesh_from_the_vacuum_eV": [-4.84, -4.03], "binding_within_the_cluster_lifted_off_and_frozen_eV": 5.58, "binding_of_that_frozen_cluster_to_the_slab_eV": 4.62, "distance_to_its_periodic_image_ang": 10.0, "atoms_from_its_middle_ang": ["Rh 0.28 0.06 1.32", "Rh -0.29 -1.33 -0.60", "Rh 0.01 1.27 -0.72"], "nearest_slab_atoms_ang": ["O -0.92 -1.20 -2.57", "O -0.15 1.25 -2.81", "O -0.02 3.43 -1.22", "O -0.53 -3.46 -1.19", "Zr 1.15 -0.58 -2.64", "Zr -2.14 0.63 -2.39", "Zr 1.24 2.87 -2.75", "Zr -2.24 -2.84 -2.16", "O -3.31 -0.96 -1.70", "O -2.72 2.76 -1.78"]}}, "lone_adatom": {"binding_against_the_free_atom_eV": {"r²SCAN+rVV10": 2.71, "PBEsol": 3.29, "rev-vdW-DF2": 2.93}, "in_r²SCAN+rVV10": {"each_atom's_nearest_in_the_slab_ang": ["O 2.12, O 2.18"], "heights_over_the_clean_slab's_highest_atom_but_H_ang": [0.45], "largest_move_of_a_slab_atom_but_H_ang": 0.53, "bader_charge_e": 0.09, "atoms'_Hirshfeld_moments_muB": [0.9], "moment_of_the_cell_muB": 1.0, "highest_filled_and_lowest_empty_level_on_the_mesh_from_the_vacuum_eV": [-4.98, -3.17]}}, "free_atom's_unpaired_electrons": {"r²SCAN+rVV10": 3.0, "PBEsol": 3.0, "rev-vdW-DF2": 3.0, "HSE06+D3(BJ)": 3.0}, "bulk_metal_cohesive_energy_eV": {"r²SCAN+rVV10": 5.79, "PBEsol": 6.67, "rev-vdW-DF2": 6.11}, "clean_slab_in_r²SCAN+rVV10": {"band_edges_from_the_vacuum_on_a_2x2_mesh_through_Gamma_eV": [-6.85, -2.73]}, "other_runs": "Those of the lone adatom, the clean slab and the other references are in this pair's record of two atoms, and each smaller cluster's in its own.", "notes_on_the_results": {"doubts": ["With 1 Rh a reacted structure lies lower in r²SCAN+rVV10, so the intact ones that the energies use are only metastable."]}, "run_times": ["relaxations with a learned potential, and not DFT, 4 runs (111 atoms): 1 to 15 s each on one shared H100.", "search for a cluster's structures on the learned potential PET-MAD-S v1.6.0 (111 atoms): 764 s on 8 vCPUs (AMD EPYC).", "search for a cluster's structures on the learned potential PET-OMat-S v1.0.0 (111 atoms): 412 s on 8 vCPUs (Intel Xeon).", "r²SCAN+rVV10 points of a first look at a cluster, in the DFT code, 13 runs (111 atoms): 253 to 829 s each on 8 vCPUs (AMD EPYC, AMD EPYC 9755, Intel Xeon).", "r²SCAN+rVV10 points of a first look at a cluster (first steps chosen on PET-MAD-S v1.6.0, corrected to them), in the DFT code, 3 runs (111 atoms): 314 to 790 s each on 8 vCPUs (AMD EPYC, AMD EPYC 9755).", "r²SCAN+rVV10 points of a first look at a cluster (first steps chosen on PET-OMat-S v1.0.0, corrected to them), in the DFT code, 2 runs (111 atoms): 365 to 878 s each on 8 vCPUs (Intel Xeon).", "r²SCAN+rVV10 points that relax a cluster (first steps chosen on PET-MAD-S v1.6.0, corrected to them), in the DFT code (111 atoms): 531 s on 8 vCPUs (AMD EPYC 9755).", "r²SCAN+rVV10 points that relax a cluster, in the DFT code, 3 runs (111 atoms): 397 to 733 s each on 8 vCPUs (AMD EPYC 9755, Intel Xeon).", "r²SCAN+rVV10 points that relax a cluster (first steps chosen on PET-OMat-S v1.0.0, corrected to them), in the DFT code (111 atoms): 312 s on 8 vCPUs (Intel Xeon).", "r²SCAN+rVV10 points that relax a cluster, with the search for lower states (first steps chosen on PET-MAD-S v1.6.0, corrected to them), in the DFT code (111 atoms): 1,428 s on 16 vCPUs (AMD EPYC 9755).", "r²SCAN+rVV10 points that relax a cluster, with the search for lower states (first steps chosen on PET-OMat-S v1.0.0, corrected to them), in the DFT code (111 atoms): 1,405 s on 16 vCPUs (AMD EPYC 9755).", "r²SCAN+rVV10 points that relax a cluster, with the search for lower states, in the DFT code (111 atoms): 1,230 s on 16 vCPUs (AMD EPYC 9755).", "PBEsol points that relax a cluster, with the search for lower states (first steps chosen on PET-MAD-S v1.6.0, corrected to them), in the DFT code (111 atoms): 537 s on 16 vCPUs (AMD EPYC).", "rev-vdW-DF2 points that relax a cluster, with the search for lower states (first steps chosen on PET-MAD-S v1.6.0, corrected to them), in the DFT code (111 atoms): 749 s on 16 vCPUs (AMD EPYC).", "r²SCAN+rVV10 single points of a cluster lifted off its slab, with the search for lower states, in the DFT code, 2 runs (3 atoms): 343 to 457 s each on 8 vCPUs (AMD EPYC 9755).", "PBEsol points that relax a cluster, with the search for lower states (first steps chosen on PET-OMat-S v1.0.0, corrected to them), in the DFT code (111 atoms): 3,354 s on 16 vCPUs (Intel Xeon).", "rev-vdW-DF2 points that relax a cluster, with the search for lower states (first steps chosen on PET-OMat-S v1.0.0, corrected to them), in the DFT code (111 atoms): 1,303 s on 16 vCPUs (Intel Xeon)."]}